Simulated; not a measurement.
{"material": "F-43m GaAs(110) on Pnma ScAlO₃(100)", "family": "junctions of semiconductors and insulators", "design": {"substrate": "ScAlO3", "film": "GaAs", "fit": 1}, "method": "One abrupt interface between two stoichiometric slabs in vacuum, at 0 K, with the film strained to the substrate. Indices are on the axes of each space group's standard setting. Each crystal was relaxed beforehand in r²SCAN+rVV10 in VASP. The learned potential PET-MAD ranked its faces and endings, and with D3 chose the arrangement, and but for magnetic metals and some other magnets set the film's thinning and inner displacements and each slab's far face, which DFT holds as they are. r²SCAN+rVV10 in our DFT code (PAW, 480 eV, dipole correction) relaxed up to 6 Å on each side of the interface, and the same atoms of each slab alone, for up to three pairs of endings. The values are those of the pair with the highest work of separation less the cost of its two cuts, which is the potential's less what the bare slabs gain in DFT. Band edges are those of the unstrained bulk crystals in HSE06, plus any spin–orbit shift from r²SCAN in VASP, lined up by the atoms' potentials in each slab's middle, and followed to the interface along any field there.", "check_against_measurements": {"summary": "The valence offsets were compared with published measurements on 103 pairs, whatever face was measured, and the conduction offsets on 40, many of them derived from measured gaps. They were 0.91 and 0.93 eV off (root mean square). Half of the valence offsets were within 0.38 eV, but 19 missed by over 1 eV, and the worst by 3.9 eV. Sorted afterwards, those with a face that is said to be made neutral by a partly filled plane, or with a warning of a field, did no better than predicting no change, and those with a gap of over 6 eV were about 1.2 eV off. The work and the dipole are unchecked. About a fifth of the library was added after this comparison: most of its magnets, ordered alloys and semimetals, every crystal of over 24 atoms, and those with Pr, Nd or a noble gas.", "properties": {"valence offset": {"bar": "missed, with a mean error in a change of 0.92 eV, against a bar of 0.35 and 1.76 for predicting no change", "least_change_taken_as_resolved": "0.95 eV"}, "conduction offset": {"bar": "missed, with a mean error in a change of 0.70 eV, against a bar of 0.35 and 1.42 for predicting no change", "least_change_taken_as_resolved": "0.95 eV"}}}, "known_limit": "Our DFT code often warns that a k-mesh, which is shifted off Γ, lacks the crystal's symmetry. For 107 bulk crystals with that warning, the HSE06 gaps were within 0.1 eV of VASP's. Its effect on the slabs is untested.", "warnings": ["Nothing tests how far the two crystals would react in time, or whether this interface could be grown. Other faces, endings or oxygen contents can give very different values."], "substrate": {"formula": "ScAlO3", "space_group": "Pnma", "lattice_lengths_A": [5.224, 7.183, 4.926], "face": "(100)", "cells_in_the_ending": 1, "outer_planes_before_relaxing": "O₂, ScO at 0.7 Å, Al₂O at 1.1 Å, Sc at 1.4 Å", "on_the_relaxed_bare_face": "each element's outermost atom lies at a depth of 0.0 Å for O, 0.6 Å for Sc and 0.9 Å for Al", "hse06_gap_eV": 6.54, "r2scan_rvv10_gap_without_spin_orbit_coupling_eV": 5.15, "spin_orbit_coupling_included": false, "bare_ionisation_energy_eV": 7.93, "bare_electron_affinity_eV": 1.39}, "film": {"formula": "GaAs", "space_group": "F-43m", "lattice_lengths_A": [5.65, 5.65, 5.65], "face": "(110)", "cells_in_the_ending": 1, "outer_planes_before_relaxing": "GaAs, GaAs at 2.0 Å", "on_the_relaxed_bare_face": "each element's outermost atom lies at a depth of 0.0 Å for As and 0.7 Å for Ga", "note": "The lattice lengths are the unstrained crystal's, and the bare levels the strained film's.", "hse06_gap_eV": 1.31, "r2scan_rvv10_gap_without_spin_orbit_coupling_eV": 1.02, "spin_orbit_coupling_included": true, "bare_ionisation_energy_eV": 5.23, "bare_electron_affinity_eV": 3.93}, "fit": "3 cells of GaAs(110) on 2 of ScAlO₃(100), with [1-1-2] along [010], in 70.8 Å² and 212 atoms; the film is strained by +3.8% and +0.7% in the plane and −1.0% along its normal", "values": {"valence_offset_eV": 3.44, "conduction_offset_eV": -1.79, "work_of_separation_J_per_m2": 0.59, "shortest_distance_across_A": 1.96, "interface_dipole_eV": 0.75, "alignment": "straddling (type I), with the lower conduction edge in GaAs and the higher valence edge in GaAs"}, "standard_errors": {}, "definitions": {"valence_offset_eV": "The film's valence edge less the substrate's.", "conduction_offset_eV": "The film's conduction edge less the substrate's.", "work_of_separation_J_per_m2": "The energy to part the interface into two relaxed slabs, with the film still strained.", "shortest_distance_across_A": "The shortest distance between an atom of the substrate and one of the film.", "interface_dipole_eV": "How far joining raises the film's levels against the substrate's, from where a common vacuum level puts them."}, "search": ["the learned potential PET-MAD, with D3's dispersion, relaxed 32 placings, and has a work of separation of 0.61 J/m² for this one", "ScAlO₃ ends, before relaxing and in one cell of its face, in O₂, ScO at 0.7 Å, Al₂O at 1.1 Å, Sc at 1.4 Å", "GaAs ends, before relaxing and in one cell of its face, in GaAs, GaAs at 2.0 Å"], "other_endings": [], "bonding": "shortest distance across 1.96 Å (Ga–O, the film's atom first); contacts within 1.17 times their covalent radii and 0.7 Å of both atoms' shortest: Ga–O 2.8 per nm² at 1.96–2.02 Å, As–Sc 2.8 per nm² at 2.71–3.22 Å", "structure": {"cell_A": [[0.0, 7.183, 0.0], [-9.851, 0.0, 0.0], [0.0, 0.0, 56.0]], "symbols": "O O Sc O Al Al O Sc O O O O Sc O Al Al O Sc O O O O Sc O Al Al O Sc O O O O Sc O Al Al O Sc O O O O Sc O Al Al O Sc O O O O Sc O Al Al O Sc O O O O Sc O Al Al O Sc O O O O Sc O Al Al O Sc O O O O Sc O Al Al O Sc O O O O Sc O Al Al O Sc O O O O Sc O Al Al O Sc O O O O Sc O Al Al O Sc O O O O Sc O Al Al O Sc O O O O Sc O Al Al O Sc O O Ga As Ga As Ga As Ga As Ga As Ga As Ga As Ga As Ga As Ga As Ga As Ga As Ga As Ga As Ga As Ga As Ga As Ga As Ga As Ga As Ga As Ga As Ga As Ga As Ga As Ga As Ga As Ga As Ga As Ga As Ga As Ga As Ga As Ga As Ga As Ga As", "substrate_atoms": 140, "positions_from_the_learned_potential_A": [[-1.66, 3.43, 7.34], [-1.66, 0.16, 7.34], [-2.31, 5.39, 7.94], [-4.39, 1.8, 7.87], [-5.03, 0.12, 8.29], [-5.03, 3.47, 8.29], [-0.35, 5.39, 8.27], [-2.44, 1.8, 8.34], [-3.45, 4.02, 9.18], [-3.45, 6.75, 9.18], [-0.92, 3.17, 9.86], [-0.92, 0.42, 9.86], [-4.77, 5.39, 10.43], [-3.07, 1.8, 10.53], [-2.48, 0.03, 10.78], [-2.48, 3.56, 10.78], [-1.88, 5.39, 10.95], [-0.1, 1.8, 11.19], [-3.97, 4.04, 11.82], [-3.97, 6.74, 11.82], [-1.52, 3.16, 12.39], [-1.52, 0.43, 12.39], [-2.57, 5.39, 13.04], [-4.34, 1.8, 13.18], [-4.93, 0.0, 13.41], [-4.93, 3.59, 13.41], [-0.59, 5.39, 13.63], [-2.36, 1.8, 13.77], [-3.4, 4.03, 14.43], [-3.4, 6.75, 14.43], [-0.94, 3.16, 15.0], [-0.94, 0.43, 15.0], [-4.82, 5.39, 15.65], [-3.05, 1.8, 15.79], [-2.46, 0.0, 16.02], [-2.46, 3.59, 16.02], [-1.88, 5.39, 16.24], [-0.1, 1.8, 16.38], [-3.98, 4.03, 17.04], [-3.98, 6.75, 17.04], [-1.52, 3.16, 17.61], [-1.52, 0.43, 17.61], [-2.57, 5.39, 18.27], [-4.34, 1.8, 18.41], [-4.93, 0.0, 18.63], [-4.93, 3.59, 18.63], [-0.59, 5.39, 18.86], [-2.36, 1.8, 19.0], [-3.4, 4.03, 19.65], [-3.4, 6.75, 19.65], [-0.95, 3.16, 20.24], [-0.95, 0.46, 20.22], [-4.82, 5.4, 20.85], [-3.06, 1.79, 21.05], [-2.44, 0.0, 21.26], [-2.48, 3.6, 21.21], [-1.87, 5.39, 21.47], [-0.12, 1.81, 21.6], [-4.03, 3.97, 22.15], [-3.94, 6.72, 22.27], [-1.54, 3.24, 22.9], [-1.48, 0.54, 22.83], [-2.52, 5.29, 23.52], [-4.48, 1.73, 23.8], [-4.79, 7.06, 23.84], [-4.9, 3.69, 23.71], [-0.61, 5.44, 24.05], [-2.52, 1.98, 24.23], [-3.42, 3.82, 24.66], [-3.02, 6.94, 24.8], [-6.59, 3.43, 7.34], [-6.59, 0.16, 7.34], [-7.24, 5.39, 7.94], [-9.31, 1.8, 7.87], [-0.1, 0.12, 8.29], [-0.1, 3.47, 8.29], [-5.28, 5.39, 8.27], [-7.37, 1.8, 8.34], [-8.37, 4.02, 9.18], [-8.37, 6.75, 9.18], [-5.85, 3.17, 9.86], [-5.85, 0.42, 9.86], [-9.7, 5.39, 10.43], [-8.0, 1.8, 10.53], [-7.4, 0.03, 10.78], [-7.4, 3.56, 10.78], [-6.81, 5.39, 10.95], [-5.03, 1.8, 11.19], [-8.89, 4.04, 11.82], [-8.89, 6.74, 11.82], [-6.45, 3.16, 12.39], [-6.45, 0.43, 12.39], [-7.49, 5.39, 13.04], [-9.27, 1.8, 13.18], [0.0, 0.0, 13.41], [0.0, 3.59, 13.41], [-5.51, 5.39, 13.63], [-7.28, 1.8, 13.77], [-8.33, 4.03, 14.43], [-8.33, 6.75, 14.43], [-5.87, 3.16, 15.0], [-5.87, 0.43, 15.0], [-9.75, 5.39, 15.65], [-7.97, 1.8, 15.79], [-7.39, 0.0, 16.02], [-7.39, 3.59, 16.02], [-6.8, 5.39, 16.24], [-5.03, 1.8, 16.38], [-8.91, 4.03, 17.04], [-8.91, 6.75, 17.04], [-6.45, 3.16, 17.61], [-6.45, 0.43, 17.61], [-7.49, 5.39, 18.27], [-9.27, 1.8, 18.41], [0.0, 0.0, 18.63], [0.0, 3.59, 18.63], [-5.51, 5.39, 18.86], [-7.28, 1.8, 19.0], [-8.33, 4.03, 19.65], [-8.33, 6.75, 19.65], [-5.88, 3.14, 20.25], [-5.86, 0.42, 20.25], [-9.75, 5.38, 20.84], [-7.95, 1.79, 21.07], [-7.38, 7.16, 21.24], [-7.38, 3.6, 21.27], [-6.79, 5.38, 21.5], [-5.06, 1.77, 21.64], [-8.91, 4.03, 22.23], [-8.94, 6.8, 22.15], [-6.46, 3.11, 22.95], [-6.41, 0.39, 22.92], [-7.42, 5.47, 23.6], [-9.47, 1.87, 23.77], [-9.82, 7.09, 23.69], [-9.79, 3.76, 23.78], [-5.47, 5.38, 24.06], [-7.54, 1.65, 24.22], [-8.31, 4.01, 24.86], [-8.29, 6.94, 24.64], [-5.79, 4.99, 48.0], [-4.84, 2.83, 48.66], [-5.55, 1.74, 46.55], [-4.73, 6.56, 46.47], [-5.56, 5.31, 44.49], [-4.75, 2.93, 44.51], [-5.55, 1.73, 42.53], [-4.73, 6.54, 42.53], [-5.55, 5.32, 40.55], [-4.73, 2.95, 40.55], [-5.55, 1.73, 38.57], [-4.73, 6.54, 38.57], [-5.55, 5.32, 36.6], [-4.73, 2.95, 36.6], [-5.55, 1.73, 34.62], [-4.73, 6.54, 34.62], [-5.55, 5.32, 32.64], [-4.73, 2.95, 32.64], [-5.57, 1.74, 30.7], [-4.72, 6.58, 30.72], [-5.65, 5.39, 28.79], [-4.59, 3.12, 28.86], [-5.65, 1.56, 27.48], [-5.07, 6.57, 26.78], [-9.08, 0.2, 48.0], [-8.13, 5.22, 48.66], [-8.84, 4.14, 46.55], [-8.02, 1.77, 46.47], [-8.84, 0.53, 44.49], [-8.03, 5.33, 44.51], [-8.84, 4.13, 42.53], [-8.02, 1.75, 42.53], [-8.84, 0.53, 40.55], [-8.02, 5.35, 40.55], [-8.84, 4.13, 38.57], [-8.02, 1.75, 38.57], [-8.84, 0.53, 36.6], [-8.02, 5.35, 36.6], [-8.84, 4.13, 34.62], [-8.02, 1.75, 34.62], [-8.84, 0.53, 32.64], [-8.02, 5.35, 32.64], [-8.85, 4.11, 30.66], [-8.05, 1.73, 30.66], [-8.9, 0.48, 28.67], [-8.07, 5.34, 28.68], [-8.82, 4.04, 26.74], [-7.92, 1.81, 26.91], [-2.51, 2.6, 48.0], [-1.56, 0.44, 48.66], [-2.27, 6.53, 46.55], [-1.45, 4.16, 46.47], [-2.27, 2.92, 44.49], [-1.47, 0.54, 44.51], [-2.27, 6.52, 42.53], [-1.45, 4.15, 42.53], [-2.27, 2.93, 40.55], [-1.45, 0.56, 40.55], [-2.27, 6.52, 38.57], [-1.45, 4.15, 38.57], [-2.27, 2.93, 36.6], [-1.45, 0.56, 36.6], [-2.27, 6.52, 34.62], [-1.45, 4.15, 34.62], [-2.27, 2.93, 32.64], [-1.45, 0.56, 32.64], [-2.24, 6.53, 30.59], [-1.45, 4.13, 30.65], [-2.12, 2.88, 28.62], [-1.51, 0.46, 28.49], [-2.69, 6.22, 26.62], [-1.4, 3.93, 26.55]], "relaxed_positions_A": [[-1.66, 3.43, 7.34], [-1.66, 0.16, 7.34], [-2.31, 5.39, 7.94], [-4.39, 1.8, 7.87], [-5.03, 0.12, 8.29], [-5.03, 3.47, 8.29], [-0.35, 5.39, 8.27], [-2.44, 1.8, 8.34], [-3.45, 4.02, 9.18], [-3.45, 6.75, 9.18], [-0.92, 3.17, 9.86], [-0.92, 0.42, 9.86], [-4.77, 5.39, 10.43], [-3.07, 1.8, 10.53], [-2.48, 0.03, 10.78], [-2.48, 3.56, 10.78], [-1.88, 5.39, 10.95], [-0.1, 1.8, 11.19], [-3.97, 4.04, 11.82], [-3.97, 6.74, 11.82], [-1.52, 3.16, 12.39], [-1.52, 0.43, 12.39], [-2.57, 5.39, 13.04], [-4.34, 1.8, 13.18], [-4.93, 0.0, 13.41], [-4.93, 3.59, 13.41], [-0.59, 5.39, 13.63], [-2.36, 1.8, 13.77], [-3.4, 4.03, 14.43], [-3.4, 6.75, 14.43], [-0.94, 3.16, 15.0], [-0.94, 0.43, 15.0], [-4.82, 5.39, 15.65], [-3.05, 1.8, 15.79], [-2.46, 0.0, 16.02], [-2.46, 3.59, 16.02], [-1.88, 5.39, 16.24], [-0.1, 1.8, 16.38], [-3.98, 4.03, 17.04], [-3.98, 6.75, 17.04], [-1.52, 3.16, 17.61], [-1.52, 0.43, 17.61], [-2.57, 5.39, 18.27], [-4.34, 1.8, 18.41], [-4.93, 0.0, 18.63], [-4.93, 3.59, 18.63], [-0.59, 5.39, 18.86], [-2.36, 1.8, 19.0], [-3.4, 4.03, 19.65], [-3.4, 6.75, 19.65], [-0.95, 3.15, 20.23], [-0.95, 0.46, 20.21], [-4.83, 5.41, 20.86], [-3.07, 1.79, 21.04], [-2.44, 0.01, 21.26], [-2.47, 3.6, 21.22], [-1.87, 5.39, 21.46], [-0.12, 1.82, 21.62], [-4.04, 3.97, 22.14], [-3.94, 6.73, 22.27], [-1.54, 3.23, 22.88], [-1.48, 0.54, 22.81], [-2.52, 5.31, 23.52], [-4.47, 1.73, 23.8], [-4.78, 7.07, 23.86], [-4.9, 3.69, 23.71], [-0.61, 5.44, 24.03], [-2.5, 1.98, 24.25], [-3.4, 3.82, 24.65], [-3.0, 6.95, 24.79], [-6.59, 3.43, 7.34], [-6.59, 0.16, 7.34], [-7.24, 5.39, 7.94], [-9.31, 1.8, 7.87], [-0.1, 0.12, 8.29], [-0.1, 3.47, 8.29], [-5.28, 5.39, 8.27], [-7.37, 1.8, 8.34], [-8.37, 4.02, 9.18], [-8.37, 6.75, 9.18], [-5.85, 3.17, 9.86], [-5.85, 0.42, 9.86], [-9.7, 5.39, 10.43], [-8.0, 1.8, 10.53], [-7.4, 0.03, 10.78], [-7.4, 3.56, 10.78], [-6.81, 5.39, 10.95], [-5.03, 1.8, 11.19], [-8.89, 4.04, 11.82], [-8.89, 6.74, 11.82], [-6.45, 3.16, 12.39], [-6.45, 0.43, 12.39], [-7.49, 5.39, 13.04], [-9.27, 1.8, 13.18], [0.0, 0.0, 13.41], [0.0, 3.59, 13.41], [-5.51, 5.39, 13.63], [-7.28, 1.8, 13.77], [-8.33, 4.03, 14.43], [-8.33, 6.75, 14.43], [-5.87, 3.16, 15.0], [-5.87, 0.43, 15.0], [-9.75, 5.39, 15.65], [-7.97, 1.8, 15.79], [-7.39, 0.0, 16.02], [-7.39, 3.59, 16.02], [-6.8, 5.39, 16.24], [-5.03, 1.8, 16.38], [-8.91, 4.03, 17.04], [-8.91, 6.75, 17.04], [-6.45, 3.16, 17.61], [-6.45, 0.43, 17.61], [-7.49, 5.39, 18.27], [-9.27, 1.8, 18.41], [0.0, 0.0, 18.63], [0.0, 3.59, 18.63], [-5.51, 5.39, 18.86], [-7.28, 1.8, 19.0], [-8.33, 4.03, 19.65], [-8.33, 6.75, 19.65], [-5.88, 3.13, 20.24], [-5.86, 0.42, 20.25], [-9.75, 5.38, 20.85], [-7.96, 1.79, 21.07], [-7.38, 7.16, 21.25], [-7.38, 3.6, 21.28], [-6.79, 5.38, 21.5], [-5.06, 1.77, 21.65], [-8.92, 4.02, 22.23], [-8.94, 6.8, 22.14], [-6.46, 3.12, 22.94], [-6.4, 0.39, 22.91], [-7.41, 5.46, 23.61], [-9.48, 1.86, 23.77], [-9.82, 7.09, 23.69], [-9.79, 3.75, 23.8], [-5.45, 5.38, 24.06], [-7.54, 1.64, 24.24], [-8.31, 4.01, 24.86], [-8.29, 6.94, 24.63], [-5.77, 5.0, 48.0], [-4.82, 2.84, 48.66], [-5.53, 1.75, 46.55], [-4.71, 6.56, 46.47], [-5.53, 5.32, 44.49], [-4.73, 2.94, 44.51], [-5.53, 1.74, 42.53], [-4.71, 6.55, 42.53], [-5.53, 5.33, 40.55], [-4.71, 2.96, 40.55], [-5.53, 1.74, 38.57], [-4.71, 6.55, 38.57], [-5.53, 5.33, 36.6], [-4.71, 2.96, 36.6], [-5.53, 1.74, 34.62], [-4.71, 6.55, 34.62], [-5.53, 5.33, 32.64], [-4.71, 2.96, 32.64], [-5.54, 1.75, 30.7], [-4.69, 6.59, 30.71], [-5.64, 5.4, 28.82], [-4.55, 3.16, 28.86], [-5.6, 1.57, 27.5], [-5.05, 6.57, 26.79], [-9.05, 0.21, 48.0], [-8.1, 5.23, 48.66], [-8.81, 4.14, 46.55], [-7.99, 1.77, 46.47], [-8.82, 0.53, 44.49], [-8.01, 5.34, 44.51], [-8.81, 4.13, 42.53], [-7.99, 1.76, 42.53], [-8.81, 0.54, 40.55], [-7.99, 5.35, 40.55], [-8.81, 4.13, 38.57], [-7.99, 1.76, 38.57], [-8.81, 0.54, 36.6], [-7.99, 5.35, 36.6], [-8.81, 4.13, 34.62], [-7.99, 1.76, 34.62], [-8.81, 0.54, 32.64], [-7.99, 5.35, 32.64], [-8.83, 4.12, 30.67], [-8.03, 1.74, 30.66], [-8.87, 0.49, 28.69], [-8.06, 5.35, 28.69], [-8.8, 4.04, 26.76], [-7.87, 1.82, 26.92], [-2.48, 2.61, 48.0], [-1.54, 0.44, 48.66], [-2.24, 6.54, 46.55], [-1.43, 4.17, 46.47], [-2.25, 2.93, 44.49], [-1.44, 0.55, 44.51], [-2.25, 6.53, 42.53], [-1.43, 4.16, 42.53], [-2.25, 2.94, 40.55], [-1.43, 0.56, 40.55], [-2.25, 6.53, 38.57], [-1.43, 4.16, 38.57], [-2.25, 2.94, 36.6], [-1.43, 0.56, 36.6], [-2.25, 6.53, 34.62], [-1.43, 4.16, 34.62], [-2.25, 2.94, 32.64], [-1.43, 0.56, 32.64], [-2.22, 6.53, 30.6], [-1.42, 4.13, 30.66], [-2.09, 2.88, 28.65], [-1.49, 0.46, 28.49], [-2.66, 6.21, 26.63], [-1.39, 3.92, 26.57]], "largest_force_eV_per_A": 0.069}, "run_times": ["structure search with the learned potential PET-MAD and D3 (212 atoms): 321 s on 16 vCPUs (Intel Xeon).", "r²SCAN+rVV10 potentials and edges of a bulk crystal in our DFT code, 2 runs (2 to 20 atoms): 5 to 9 s each on 16 vCPUs (AMD EPYC, Intel Xeon).", "HSE06 band edges of a bulk crystal in our DFT code, 2 runs (2 to 20 atoms): 11 s each on 16 vCPUs (AMD EPYC, Intel Xeon).", "r²SCAN+rVV10 relaxation of a slab in our DFT code, 3 runs (72 to 212 atoms): 48 to 751 s each on 16 vCPUs (AMD EPYC, Intel Xeon).", "r²SCAN+rVV10 single point of a slab in our DFT code, 3 runs (72 to 212 atoms): 73 to 275 s each on 16 vCPUs (AMD EPYC, Intel Xeon)."]}